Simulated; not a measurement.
{"material": "amorphous Si₅₈Sr₂₃Ta₁₉ oxide", "family": "silicate, aluminate and oxynitride glasses", "design": {"Al": 0, "Mg": 0, "Sr": 23, "La": 0, "Y": 0, "Sc": 0, "Ta": 19, "Ti": 0, "nitrogen": 0}, "nominal_atomic_percent": {"Si": 20.24, "Sr": 8.03, "Ta": 6.63, "O": 65.1}, "method": "One small cell of this glass, which a learned potential quenched from the melt. r²SCAN in the DFT code relaxed the atoms without spin, in a cell whose volume the potential had set, and HSE06 was run on the result. A gap lies between a cell's highest filled and lowest empty levels at Γ, so tail and defect states count. The formation energy is from the elements' crystals and O₂ and N₂ molecules, with no correction. The quench is many orders of magnitude faster than any real melt's, and the glass has no hydrogen or pores, so a deposited film may be denser or lighter. This composition may crystallise or unmix when it is really melted.", "check_against_measurements": "None of these values has been checked against measurements.", "atoms_in_the_cell": {"O": 51, "Si": 17, "Sr": 7, "Ta": 4}, "shows_crystalline_order": false, "formation_energy_ev_per_atom": -3.031, "r2scan_gap_ev": 3.939, "hse06_gap_ev": 5.119, "relaxation": {"converged": true, "steps": 7, "energy_change_ev": -0.192, "largest_force_left_ev_per_angstrom": 0.046}, "structure_from_the_learned_potential": {"cubic_cell_side_angstrom": 10.595, "positions_angstrom": {"O": [[0.635, 3.25, 1.409], [2.855, 3.111, 10.496], [4.23, 1.852, 8.486], [2.408, 9.207, 8.472], [0.013, 0.649, 5.405], [10.123, 3.175, 4.54], [5.995, 6.86, 9.111], [5.083, 4.299, 8.539], [10.475, 1.21, 2.831], [8.375, 10.035, 6.574], [6.38, 9.537, 8.236], [9.814, 3.142, 7.704], [1.064, 8.987, 4.539], [8.097, 0.904, 8.816], [9.079, 8.58, 4.171], [5.238, 4.477, 5.833], [5.97, 2.934, 1.239], [1.672, 5.542, 0.877], [3.916, 9.451, 4.737], [8.78, 9.432, 10.261], [9.93, 1.177, 0.202], [6.229, 1.148, 6.902], [2.524, 7.458, 2.531], [7.378, 0.729, 0.8], [4.059, 4.888, 1.49], [1.942, 2.107, 4.272], [1.377, 4.648, 7.237], [1.613, 2.155, 8.38], [5.108, 7.181, 1.72], [10.381, 8.153, 6.828], [7.293, 3.361, 7.097], [3.528, 6.185, 9.648], [9.345, 5.937, 3.321], [10.106, 7.214, 9.755], [4.239, 2.923, 3.246], [9.416, 7.902, 1.612], [2.967, 4.495, 4.895], [2.727, 0.513, 10.236], [4.161, 6.304, 7.142], [2.544, 6.769, 5.488], [7.157, 7.366, 3.108], [6.134, 4.921, 2.926], [7.111, 1.862, 3.381], [0.583, 4.173, 9.664], [8.362, 4.97, 9.052], [4.765, 6.601, 4.354], [8.661, 2.907, 1.571], [3.374, 8.558, 0.244], [0.841, 9.254, 0.176], [4.047, 2.197, 5.852], [8.848, 5.35, 6.478]], "Si": [[4.013, 5.654, 5.59], [4.814, 5.911, 8.617], [3.31, 2.914, 4.588], [0.727, 3.52, 8.144], [8.799, 7.414, 3.082], [10.024, 8.445, 0.167], [10.107, 2.09, 1.544], [7.287, 0.119, 7.597], [8.564, 0.462, 10.28], [5.052, 3.854, 2.208], [5.783, 6.535, 3.055], [0.327, 1.823, 4.32], [2.892, 1.898, 9.384], [1.596, 4.016, 0.338], [2.308, 9.532, 10.037], [7.221, 2.039, 1.833], [8.568, 4.239, 7.652]], "Sr": [[5.868, 8.862, 10.503], [7.816, 3.869, 4.576], [4.132, 10.366, 6.973], [0.398, 5.298, 5.109], [8.212, 7.308, 8.024], [9.403, 5.276, 0.574], [1.588, 6.937, 8.083]], "Ta": [[5.387, 2.981, 7.149], [3.33, 6.619, 0.969], [2.701, 8.2, 4.263], [9.977, 9.438, 5.593]]}}, "structure_relaxed_by_dft": {"cubic_cell_side_angstrom": 10.595, "positions_angstrom": {"O": [[0.612, 3.274, 1.42], [2.821, 3.088, 10.506], [4.25, 1.855, 8.519], [2.444, 9.169, 8.474], [0.079, 0.655, 5.425], [10.141, 3.149, 4.553], [5.995, 6.863, 9.156], [5.088, 4.325, 8.551], [10.512, 1.203, 2.838], [8.353, 10.084, 6.545], [6.385, 9.557, 8.24], [9.797, 3.124, 7.724], [1.051, 8.961, 4.577], [8.115, 0.918, 8.794], [9.076, 8.546, 4.181], [5.267, 4.487, 5.885], [5.99, 2.954, 1.234], [1.678, 5.531, 0.863], [3.898, 9.397, 4.713], [8.794, 9.467, 10.251], [9.944, 1.199, 0.207], [6.221, 1.161, 6.888], [2.49, 7.39, 2.525], [7.383, 0.756, 0.771], [4.048, 4.865, 1.495], [1.977, 2.139, 4.275], [1.36, 4.612, 7.202], [1.622, 2.147, 8.379], [5.075, 7.16, 1.751], [10.362, 8.228, 6.831], [7.28, 3.378, 7.125], [3.512, 6.174, 9.649], [9.337, 5.921, 3.27], [10.034, 7.215, 9.746], [4.295, 2.933, 3.279], [9.401, 7.917, 1.601], [3.011, 4.523, 4.893], [2.729, 0.494, 10.227], [4.216, 6.341, 7.154], [2.569, 6.784, 5.515], [7.161, 7.373, 3.087], [6.147, 4.933, 2.925], [7.09, 1.805, 3.373], [0.583, 4.192, 9.638], [8.327, 4.986, 9.03], [4.803, 6.621, 4.387], [8.662, 2.893, 1.61], [3.363, 8.542, 0.268], [0.842, 9.221, 0.15], [4.034, 2.237, 5.895], [8.868, 5.322, 6.464]], "Si": [[4.037, 5.675, 5.613], [4.809, 5.933, 8.643], [3.343, 2.938, 4.603], [0.72, 3.498, 8.125], [8.805, 7.402, 3.064], [10.007, 8.45, 0.153], [10.109, 2.093, 1.565], [7.271, 0.143, 7.594], [8.583, 0.492, 10.264], [5.07, 3.861, 2.214], [5.789, 6.537, 3.078], [0.371, 1.818, 4.325], [2.89, 1.89, 9.385], [1.566, 4.008, 0.321], [2.314, 9.511, 10.028], [7.214, 2.032, 1.84], [8.582, 4.239, 7.65]], "Sr": [[5.854, 8.892, 10.493], [7.823, 3.798, 4.587], [4.121, 10.363, 6.911], [0.423, 5.285, 5.047], [8.177, 7.287, 7.965], [9.317, 5.259, 0.54], [1.552, 6.916, 8.07]], "Ta": [[5.388, 3.014, 7.188], [3.327, 6.608, 0.98], [2.665, 8.181, 4.252], [9.944, 9.47, 5.576]]}}, "run_times": ["a learned potential's quench at 7 K/ps in LAMMPS, 4 melts to a run, 4 runs (398 to 402 atoms): 2,687 to 4,129 s each on 4 vCPUs (AMD EPYC).", "a learned potential's quench of 6 small cells in LAMMPS (81 atoms): 220 s on 4 vCPUs (AMD EPYC).", "r²SCAN relaxation, 6 runs (79 to 81 atoms): 52 to 96 s each on 16 vCPUs (Intel Xeon).", "r²SCAN single point, 6 runs (79 to 81 atoms): 6 to 24 s each on 16 vCPUs (AMD EPYC, Intel Xeon).", "HSE06 single point, 6 runs (79 to 81 atoms): 14 to 35 s each on 16 vCPUs (AMD EPYC, Intel Xeon)."]}